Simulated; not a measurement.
{"material": "P2₁/c Sr₂B₂O₅(100) on R-3m B₆As(01-12)", "family": "junctions of semiconductors and insulators", "design": {"substrate": "B6As", "film": "Sr2B2O5", "fit": 1}, "method": "One abrupt interface between two stoichiometric slabs in vacuum, at 0 K, with the film strained to the substrate. Indices are on the axes of each space group's standard setting. Each crystal was relaxed beforehand in r²SCAN+rVV10 in VASP. The learned potential PET-MAD ranked its faces and endings, and with D3 chose the arrangement, and but for magnetic metals and some other magnets set the film's thinning and inner displacements and each slab's far face, which DFT holds as they are. r²SCAN+rVV10 in our DFT code (PAW, 480 eV, dipole correction) relaxed up to 6 Å on each side of the interface, and the same atoms of each slab alone, for up to three pairs of endings. The values are those of the pair with the highest work of separation less the cost of its two cuts, which is the potential's less what the bare slabs gain in DFT. Band edges are those of the unstrained bulk crystals in HSE06, plus any spin–orbit shift from r²SCAN in VASP, lined up by the atoms' potentials in each slab's middle, and followed to the interface along any field there.", "check_against_measurements": {"summary": "The valence offsets were compared with published measurements on 103 pairs, whatever face was measured, and the conduction offsets on 40, many of them derived from measured gaps. They were 0.91 and 0.93 eV off (root mean square). Half of the valence offsets were within 0.38 eV, but 19 missed by over 1 eV, and the worst by 3.9 eV. Sorted afterwards, those with a face that is said to be made neutral by a partly filled plane, or with a warning of a field, did no better than predicting no change, and those with a gap of over 6 eV were about 1.2 eV off. The work and the dipole are unchecked. About a fifth of the library was added after this comparison: most of its magnets, ordered alloys and semimetals, every crystal of over 24 atoms, and those with Pr, Nd or a noble gas.", "properties": {"valence offset": {"bar": "missed, with a mean error in a change of 0.92 eV, against a bar of 0.35 and 1.76 for predicting no change", "least_change_taken_as_resolved": "0.95 eV"}, "conduction offset": {"bar": "missed, with a mean error in a change of 0.70 eV, against a bar of 0.35 and 1.42 for predicting no change", "least_change_taken_as_resolved": "0.95 eV"}}}, "warnings": ["Only those faces of Sr₂B₂O₅ that have small cells were tried, so it may have one of lower energy.", "Nothing tests how far the two crystals would react in time, or whether this interface could be grown. Other faces, endings or oxygen contents can give very different values."], "substrate": {"formula": "B6As", "space_group": "R-3m", "lattice_lengths_A": [6.13, 6.13, 11.879], "face": "(01-12)", "cells_in_the_ending": 1, "outer_planes_before_relaxing": "B₃, As at 0.6 Å, B₃ at 1.1 Å, B₃ at 1.7 Å", "on_the_relaxed_bare_face": "each element's outermost atom lies at a depth of 0.0 Å for B and 0.2 Å for As", "hse06_gap_eV": 3.39, "r2scan_rvv10_gap_without_spin_orbit_coupling_eV": 2.84, "spin_orbit_coupling_included": true, "bare_ionisation_energy_eV": 6.6, "bare_electron_affinity_eV": 3.21}, "film": {"formula": "Sr2B2O5", "space_group": "P2_1/c", "lattice_lengths_A": [7.723, 5.335, 11.824], "face": "(100)", "cells_in_the_ending": 1, "outer_planes_before_relaxing": "Sr₂O₂, B₂O₂ at 0.4 Å, O₂ at 1.2 Å, Sr₂B₂O₂ at 2.0 Å", "on_the_relaxed_bare_face": "each element's outermost atom lies at a depth of 0.0 Å for Sr, 0.1 Å for O and 0.2 Å for B", "note": "The lattice lengths are the unstrained crystal's, and the bare levels the strained film's.", "hse06_gap_eV": 6.17, "r2scan_rvv10_gap_without_spin_orbit_coupling_eV": 4.93, "spin_orbit_coupling_included": true, "bare_ionisation_energy_eV": 5.62, "bare_electron_affinity_eV": -0.54}, "fit": "1 cell of Sr₂B₂O₅(100) on 2 of B₆As(01-12), with [010] along [01-1-1], in 65.1 Å² and 248 atoms; the film is strained by +3.7% and −0.5% in the plane and −1.4% along its normal", "values": {"valence_offset_eV": -3.32, "conduction_offset_eV": -0.55, "work_of_separation_J_per_m2": 1.58, "shortest_distance_across_A": 1.49, "interface_dipole_eV": -4.3, "alignment": "staggered (type II), with the lower conduction edge in Sr₂B₂O₅ and the higher valence edge in B₆As"}, "standard_errors": {}, "definitions": {"valence_offset_eV": "The film's valence edge less the substrate's.", "conduction_offset_eV": "The film's conduction edge less the substrate's.", "work_of_separation_J_per_m2": "The energy to part the interface into two relaxed slabs, with the film still strained.", "shortest_distance_across_A": "The shortest distance between an atom of the substrate and one of the film.", "interface_dipole_eV": "How far joining raises the film's levels against the substrate's, from where a common vacuum level puts them."}, "search": ["the learned potential PET-MAD, with D3's dispersion, relaxed 32 placings, and has a work of separation of 1.99 J/m² for this one", "B₆As ends, before relaxing and in one cell of its face, in B₃, As at 0.6 Å, B₃ at 1.1 Å, B₃ at 1.7 Å", "Sr₂B₂O₅ ends, before relaxing and in one cell of its face, in Sr₂O₂, B₂O₂ at 0.4 Å, O₂ at 1.2 Å, Sr₂B₂O₂ at 2.0 Å"], "other_endings": [], "bonding": "shortest distance across 1.49 Å (O–B, the film's atom first); contacts within 1.17 times their covalent radii and 0.7 Å of both atoms' shortest: O–B 6.1 per nm² at 1.49–1.54 Å, Sr–B 4.6 per nm² at 2.66–3.08 Å, Sr–As 3.1 per nm² at 2.88–2.93 Å", "structure": {"cell_A": [[5.311, 0.0, 0.0], [0.0, 12.26, 0.0], [0.0, 0.0, 56.0]], "symbols": "B B B As B B B B B B As B B B B B B As B B B B B B As B B B B B B As B B B B B B As B B B B B B As B B B B B B As B B B B B B As B B B B B B As B B B B B B As B B B B B B As B B B B B B As B B B B B B As B B B B B B As B B B B B B As B B B B B B As B B B B B B As B B B B B B As B B B B B B As B B B O O Sr Sr O O B B O O B B O O Sr Sr O O O O Sr Sr O O B B O O B B O O Sr Sr O O O O Sr Sr O O B B O O B B O O Sr Sr O O O O Sr Sr O O B B O O B B O O Sr Sr O O O O Sr Sr O O B B O O B B O O Sr Sr O O O O Sr Sr O O B B O O B B O O Sr Sr O O", "substrate_atoms": 140, "positions_from_the_learned_potential_A": [[3.68, 3.07, 7.52], [5.07, 2.26, 7.62], [5.07, 3.87, 7.63], [2.55, 12.26, 7.68], [3.62, 1.59, 8.38], [3.62, 4.54, 8.38], [0.92, 3.07, 8.7], [2.63, 3.07, 8.88], [5.21, 4.5, 9.2], [5.21, 1.63, 9.19], [0.97, 0.0, 9.53], [3.73, 4.02, 10.11], [3.73, 2.11, 10.1], [5.23, 3.07, 10.19], [1.86, 0.0, 11.31], [3.35, 5.18, 11.38], [3.35, 0.95, 11.38], [0.89, 3.06, 11.93], [1.88, 4.75, 12.34], [1.88, 1.38, 12.34], [4.44, 0.0, 12.6], [0.88, 0.0, 12.84], [3.44, 1.38, 13.09], [3.44, 4.75, 13.09], [4.43, 3.06, 13.51], [1.98, 0.95, 14.07], [1.98, 5.18, 14.07], [3.48, 0.0, 14.13], [0.07, 3.06, 15.26], [1.58, 2.12, 15.33], [1.58, 4.01, 15.33], [4.44, 0.0, 15.88], [0.11, 1.68, 16.3], [0.11, 4.45, 16.3], [2.67, 3.06, 16.55], [4.42, 3.06, 16.8], [1.67, 4.45, 17.05], [1.67, 1.68, 17.05], [2.66, 0.0, 17.47], [0.21, 4.01, 18.02], [0.21, 2.12, 18.02], [1.71, 3.06, 18.09], [3.61, 0.0, 19.22], [5.11, 5.18, 19.29], [5.11, 0.95, 19.29], [2.66, 3.06, 19.84], [3.65, 4.75, 20.26], [3.65, 1.38, 20.26], [0.9, 0.0, 20.51], [2.65, 0.0, 20.76], [5.21, 1.38, 21.01], [5.21, 4.75, 21.01], [0.88, 3.06, 21.4], [3.74, 0.95, 21.97], [3.75, 5.18, 21.98], [5.23, 12.26, 22.03], [1.84, 3.06, 23.14], [3.34, 2.14, 23.22], [3.35, 4.02, 23.24], [0.88, 12.25, 23.77], [1.87, 1.65, 24.16], [1.87, 4.45, 24.17], [4.43, 3.08, 24.45], [0.86, 3.06, 24.65], [3.43, 4.5, 24.97], [3.44, 1.67, 24.88], [4.55, 6.13, 25.53], [1.95, 3.91, 25.77], [1.97, 2.21, 25.81], [3.46, 3.08, 25.95], [3.68, 9.2, 7.52], [5.07, 8.39, 7.62], [5.07, 10.0, 7.63], [2.55, 6.13, 7.68], [3.62, 7.72, 8.38], [3.62, 10.67, 8.38], [0.92, 9.2, 8.7], [2.63, 9.2, 8.88], [5.21, 10.63, 9.2], [5.21, 7.76, 9.19], [0.97, 6.13, 9.53], [3.73, 10.15, 10.11], [3.73, 8.24, 10.1], [5.23, 9.2, 10.19], [1.86, 6.13, 11.31], [3.35, 11.31, 11.38], [3.35, 7.08, 11.38], [0.89, 9.19, 11.93], [1.88, 10.88, 12.34], [1.88, 7.51, 12.34], [4.44, 6.13, 12.6], [0.88, 6.13, 12.84], [3.44, 7.51, 13.09], [3.44, 10.88, 13.09], [4.43, 9.2, 13.51], [1.98, 7.08, 14.07], [1.98, 11.31, 14.07], [3.48, 6.13, 14.13], [0.07, 9.2, 15.26], [1.58, 8.25, 15.33], [1.58, 10.14, 15.33], [4.44, 6.13, 15.88], [0.11, 7.81, 16.3], [0.11, 10.58, 16.3], [2.67, 9.2, 16.55], [4.42, 9.2, 16.8], [1.67, 10.58, 17.05], [1.67, 7.81, 17.05], [2.66, 6.13, 17.47], [0.21, 10.14, 18.02], [0.21, 8.25, 18.02], [1.71, 9.2, 18.09], [3.61, 6.13, 19.22], [5.11, 11.31, 19.29], [5.11, 7.08, 19.29], [2.66, 9.2, 19.84], [3.65, 10.88, 20.26], [3.65, 7.51, 20.26], [0.9, 6.13, 20.51], [2.65, 6.13, 20.76], [5.21, 7.51, 21.01], [5.21, 10.88, 21.01], [0.89, 9.19, 21.43], [3.74, 7.08, 21.98], [3.75, 11.3, 21.97], [5.23, 6.13, 22.04], [1.87, 9.18, 23.17], [3.36, 8.23, 23.27], [3.37, 10.13, 23.23], [0.88, 6.14, 23.79], [1.89, 7.8, 24.23], [1.91, 10.6, 24.19], [4.46, 9.19, 24.46], [0.91, 9.23, 24.68], [3.48, 10.61, 24.94], [3.46, 7.78, 24.99], [4.45, 0.05, 25.43], [2.06, 10.12, 25.84], [1.94, 8.43, 25.91], [3.57, 9.21, 26.0], [0.48, 3.99, 48.43], [2.6, 10.12, 48.43], [2.97, 7.71, 48.48], [0.11, 1.58, 48.48], [3.89, 5.49, 48.41], [4.5, 11.62, 48.41], [3.2, 11.31, 48.25], [5.19, 5.18, 48.25], [0.79, 6.23, 47.76], [2.29, 0.1, 47.76], [0.55, 7.39, 46.96], [2.53, 1.26, 46.96], [3.72, 1.89, 46.89], [4.67, 8.02, 46.88], [0.68, 10.4, 46.79], [2.4, 4.27, 46.79], [1.41, 1.83, 46.46], [1.67, 7.96, 46.46], [4.39, 10.72, 44.95], [4.0, 4.59, 44.96], [5.04, 2.25, 44.78], [3.35, 8.38, 44.79], [2.04, 10.72, 44.7], [1.04, 4.59, 44.7], [5.16, 5.2, 44.56], [3.23, 11.33, 44.56], [4.97, 6.45, 43.9], [3.42, 0.31, 43.9], [2.61, 1.3, 43.22], [0.46, 7.43, 43.22], [1.81, 7.3, 43.11], [1.27, 1.16, 43.11], [2.64, 4.85, 42.87], [0.44, 10.98, 42.87], [5.04, 8.49, 42.76], [3.35, 2.36, 42.76], [0.69, 4.55, 41.2], [2.38, 10.68, 41.2], [3.09, 8.19, 41.08], [5.29, 2.06, 41.09], [3.92, 5.75, 40.85], [4.47, 11.87, 40.85], [3.12, 11.73, 40.74], [5.27, 5.6, 40.74], [0.77, 6.59, 40.05], [2.31, 0.46, 40.05], [0.58, 7.84, 39.39], [2.5, 1.71, 39.39], [3.69, 2.32, 39.27], [4.7, 8.45, 39.27], [0.7, 10.83, 39.13], [2.38, 4.69, 39.13], [1.34, 2.31, 38.99], [1.73, 8.44, 38.99], [4.39, 11.21, 37.37], [4.0, 5.08, 37.37], [5.04, 2.69, 37.22], [3.35, 8.82, 37.22], [2.04, 11.19, 37.09], [1.04, 5.06, 37.09], [5.15, 5.68, 36.96], [3.24, 11.81, 36.96], [4.97, 6.93, 36.3], [3.42, 0.8, 36.3], [2.61, 1.78, 35.61], [0.46, 7.92, 35.61], [1.81, 7.78, 35.51], [1.27, 1.64, 35.51], [2.64, 5.33, 35.27], [0.44, 11.46, 35.27], [5.04, 8.97, 35.16], [3.35, 2.84, 35.16], [0.69, 5.03, 33.59], [2.38, 11.16, 33.59], [3.09, 8.67, 33.48], [5.29, 2.54, 33.48], [3.92, 6.23, 33.25], [4.47, 0.09, 33.25], [3.12, 12.21, 33.14], [5.27, 6.08, 33.14], [0.77, 7.07, 32.45], [2.31, 0.94, 32.45], [0.56, 8.29, 31.77], [2.51, 2.18, 31.78], [3.7, 2.81, 31.65], [4.67, 8.89, 31.62], [0.71, 11.25, 31.64], [2.37, 5.17, 31.59], [1.37, 2.78, 31.34], [1.7, 8.89, 31.34], [4.51, 11.43, 29.73], [3.91, 5.41, 29.65], [5.05, 3.16, 29.66], [3.32, 9.22, 29.64], [2.15, 11.56, 29.64], [0.96, 5.53, 29.5], [5.05, 6.06, 29.31], [3.37, 12.1, 29.48], [4.84, 7.35, 28.69], [3.52, 1.17, 28.96], [3.07, 1.8, 27.82], [5.3, 8.04, 27.56], [1.31, 7.87, 27.16], [1.89, 1.49, 27.16], [2.48, 5.78, 27.66], [0.68, 11.59, 27.74], [4.46, 9.11, 27.24], [3.88, 2.82, 27.36]], "relaxed_positions_A": [[3.68, 3.07, 7.52], [5.07, 2.26, 7.62], [5.07, 3.87, 7.63], [2.55, 12.26, 7.68], [3.62, 1.59, 8.38], [3.62, 4.54, 8.38], [0.92, 3.07, 8.7], [2.63, 3.07, 8.88], [5.21, 4.5, 9.2], [5.21, 1.63, 9.19], [0.97, 0.0, 9.53], [3.73, 4.02, 10.11], [3.73, 2.11, 10.1], [5.23, 3.07, 10.19], [1.86, 0.0, 11.31], [3.35, 5.18, 11.38], [3.35, 0.95, 11.38], [0.89, 3.06, 11.93], [1.88, 4.75, 12.34], [1.88, 1.38, 12.34], [4.44, 0.0, 12.6], [0.88, 0.0, 12.84], [3.44, 1.38, 13.09], [3.44, 4.75, 13.09], [4.43, 3.06, 13.51], [1.98, 0.95, 14.07], [1.98, 5.18, 14.07], [3.48, 0.0, 14.13], [0.07, 3.06, 15.26], [1.58, 2.12, 15.33], [1.58, 4.01, 15.33], [4.44, 0.0, 15.88], [0.11, 1.68, 16.3], [0.11, 4.45, 16.3], [2.67, 3.06, 16.55], [4.42, 3.06, 16.8], [1.67, 4.45, 17.05], [1.67, 1.68, 17.05], [2.66, 0.0, 17.47], [0.21, 4.01, 18.02], [0.21, 2.12, 18.02], [1.71, 3.06, 18.09], [3.61, 0.0, 19.22], [5.11, 5.18, 19.29], [5.11, 0.95, 19.29], [2.66, 3.06, 19.84], [3.65, 4.75, 20.26], [3.65, 1.38, 20.26], [0.9, 0.0, 20.51], [2.65, 0.0, 20.76], [5.21, 1.38, 21.01], [5.21, 4.75, 21.01], [0.88, 3.07, 21.42], [3.74, 0.95, 21.98], [3.74, 5.18, 21.98], [5.24, 12.26, 22.04], [1.83, 3.07, 23.16], [3.33, 2.13, 23.23], [3.33, 4.03, 23.26], [0.87, 12.24, 23.8], [1.86, 1.66, 24.18], [1.86, 4.44, 24.22], [4.42, 3.07, 24.47], [0.85, 3.05, 24.68], [3.42, 4.47, 25.01], [3.43, 1.66, 24.9], [4.54, 6.13, 25.53], [1.9, 3.91, 25.89], [1.98, 2.19, 25.84], [3.46, 3.06, 25.97], [3.68, 9.2, 7.52], [5.07, 8.39, 7.62], [5.07, 10.0, 7.63], [2.55, 6.13, 7.68], [3.62, 7.72, 8.38], [3.62, 10.67, 8.38], [0.92, 9.2, 8.7], [2.63, 9.2, 8.88], [5.21, 10.63, 9.2], [5.21, 7.76, 9.19], [0.97, 6.13, 9.53], [3.73, 10.15, 10.11], [3.73, 8.24, 10.1], [5.23, 9.2, 10.19], [1.86, 6.13, 11.31], [3.35, 11.31, 11.38], [3.35, 7.08, 11.38], [0.89, 9.19, 11.93], [1.88, 10.88, 12.34], [1.88, 7.51, 12.34], [4.44, 6.13, 12.6], [0.88, 6.13, 12.84], [3.44, 7.51, 13.09], [3.44, 10.88, 13.09], [4.43, 9.2, 13.51], [1.98, 7.08, 14.07], [1.98, 11.31, 14.07], [3.48, 6.13, 14.13], [0.07, 9.2, 15.26], [1.58, 8.25, 15.33], [1.58, 10.14, 15.33], [4.44, 6.13, 15.88], [0.11, 7.81, 16.3], [0.11, 10.58, 16.3], [2.67, 9.2, 16.55], [4.42, 9.2, 16.8], [1.67, 10.58, 17.05], [1.67, 7.81, 17.05], [2.66, 6.13, 17.47], [0.21, 10.14, 18.02], [0.21, 8.25, 18.02], [1.71, 9.2, 18.09], [3.61, 6.13, 19.22], [5.11, 11.31, 19.29], [5.11, 7.08, 19.29], [2.66, 9.2, 19.84], [3.65, 10.88, 20.26], [3.65, 7.51, 20.26], [0.9, 6.13, 20.51], [2.65, 6.13, 20.76], [5.21, 7.51, 21.01], [5.21, 10.88, 21.01], [0.89, 9.2, 21.43], [3.74, 7.07, 21.98], [3.75, 11.3, 21.98], [5.24, 6.13, 22.05], [1.86, 9.19, 23.18], [3.34, 8.22, 23.26], [3.35, 10.14, 23.24], [0.88, 6.12, 23.81], [1.88, 7.8, 24.23], [1.92, 10.58, 24.23], [4.45, 9.18, 24.46], [0.9, 9.21, 24.68], [3.48, 10.59, 24.97], [3.44, 7.76, 24.99], [4.43, 0.03, 25.44], [2.07, 10.12, 25.93], [1.95, 8.41, 25.9], [3.57, 9.18, 26.01], [0.56, 4.0, 48.4], [2.68, 10.13, 48.4], [3.06, 7.72, 48.45], [0.19, 1.58, 48.45], [3.97, 5.5, 48.38], [4.58, 11.63, 48.38], [3.29, 11.32, 48.22], [5.27, 5.19, 48.23], [0.88, 6.24, 47.73], [2.37, 0.11, 47.73], [0.63, 7.4, 46.94], [2.61, 1.27, 46.93], [3.8, 1.9, 46.86], [4.75, 8.03, 46.86], [0.76, 10.41, 46.77], [2.48, 4.28, 46.77], [1.49, 1.84, 46.43], [1.76, 7.97, 46.43], [4.47, 10.73, 44.93], [4.09, 4.6, 44.93], [5.12, 2.26, 44.76], [3.44, 8.39, 44.76], [2.12, 10.73, 44.68], [1.12, 4.6, 44.67], [5.24, 5.21, 44.54], [3.31, 11.34, 44.54], [5.05, 6.45, 43.87], [3.5, 0.32, 43.87], [2.69, 1.31, 43.19], [0.55, 7.44, 43.19], [1.89, 7.3, 43.08], [1.35, 1.17, 43.08], [2.72, 4.86, 42.84], [0.52, 10.98, 42.84], [5.12, 8.5, 42.73], [3.43, 2.37, 42.73], [0.78, 4.55, 41.17], [2.46, 10.69, 41.17], [3.18, 8.2, 41.06], [5.38, 2.07, 41.06], [4.0, 5.75, 40.82], [4.55, 11.88, 40.82], [3.2, 11.74, 40.71], [5.35, 5.61, 40.71], [0.85, 6.59, 40.02], [2.39, 0.46, 40.02], [0.66, 7.85, 39.36], [2.58, 1.72, 39.36], [3.78, 2.33, 39.24], [4.78, 8.46, 39.24], [0.78, 10.84, 39.1], [2.46, 4.7, 39.1], [1.43, 2.32, 38.96], [1.82, 8.45, 38.96], [4.47, 11.22, 37.34], [4.08, 5.09, 37.34], [5.12, 2.7, 37.19], [3.43, 8.83, 37.19], [2.12, 11.2, 37.06], [1.12, 5.07, 37.06], [5.24, 5.68, 36.94], [3.32, 11.81, 36.93], [5.05, 6.94, 36.27], [3.5, 0.8, 36.27], [2.69, 1.79, 35.59], [0.55, 7.92, 35.58], [1.89, 7.79, 35.48], [1.35, 1.65, 35.48], [2.72, 5.34, 35.24], [0.52, 11.46, 35.24], [5.12, 8.98, 35.13], [3.43, 2.85, 35.13], [0.78, 5.04, 33.57], [2.46, 11.17, 33.57], [3.18, 8.68, 33.45], [5.38, 2.55, 33.45], [4.0, 6.24, 33.22], [4.55, 0.1, 33.22], [3.2, 12.22, 33.11], [5.35, 6.09, 33.11], [0.85, 7.08, 32.42], [2.39, 0.95, 32.42], [0.62, 8.3, 31.74], [2.61, 2.19, 31.74], [3.81, 2.8, 31.62], [4.72, 8.89, 31.6], [0.75, 11.25, 31.58], [2.49, 5.14, 31.53], [1.46, 2.8, 31.33], [1.77, 8.93, 31.36], [4.51, 11.38, 29.74], [4.05, 5.35, 29.66], [5.25, 3.15, 29.48], [3.31, 9.21, 29.54], [2.17, 11.6, 29.67], [1.08, 5.59, 29.57], [5.16, 6.07, 29.35], [3.4, 12.11, 29.5], [4.91, 7.34, 28.74], [3.6, 1.16, 28.98], [3.12, 1.77, 27.83], [5.33, 7.98, 27.54], [1.33, 7.82, 27.14], [1.94, 1.46, 27.19], [2.57, 5.77, 27.67], [0.69, 11.62, 27.76], [4.45, 9.02, 27.23], [3.92, 2.79, 27.36]], "largest_force_eV_per_A": 0.053}, "run_times": ["structure search with the learned potential PET-MAD and D3 (248 atoms): 524 s on 16 vCPUs (Intel Xeon).", "r²SCAN+rVV10 potentials and edges of a bulk crystal in our DFT code, 2 runs (14 to 36 atoms): 6 to 8 s each on 16 vCPUs (AMD EPYC).", "HSE06 band edges of a bulk crystal in our DFT code (14 atoms): 7 s on 16 vCPUs (AMD EPYC).", "HSE06 band edges of a bulk crystal in our DFT code (36 atoms): 28 s on 60 vCPUs (AMD EPYC).", "r²SCAN+rVV10 relaxation of a slab in our DFT code, 3 runs (108 to 248 atoms): 105 to 923 s each on 16 vCPUs (AMD EPYC, Intel Xeon).", "r²SCAN+rVV10 single point of a slab in our DFT code, 3 runs (108 to 248 atoms): 47 to 342 s each on 16 vCPUs (Intel Xeon)."]}